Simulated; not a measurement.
{"material": "P4/nmm TaMoN(001) on P-4m2 CdZnTe₂(001) [zincblende (100)]", "family": "metals on semiconductors and insulators", "design": {"substrate": "CdZnTe2", "film": "TaMoN", "fit": 1}, "method": "One abrupt interface between two stoichiometric slabs in vacuum, at 0 K, with the film strained to the substrate. Indices are on the axes of each space group's standard setting. Each crystal was relaxed beforehand in r²SCAN+rVV10 in VASP. The learned potential PET-MAD ranked its faces and endings, and with D3 chose the arrangement, and but for magnetic metals and some other magnets set the film's thinning and inner displacements and each slab's far face, which DFT holds as they are. r²SCAN+rVV10 in our DFT code (PAW, 480 eV, dipole correction) relaxed up to 6 Å on each side of the interface, and the same atoms of each slab alone, for up to three pairs of endings. The values are those of the pair with the highest work of separation less the cost of its two cuts, which is the potential's less what the bare slabs gain in DFT. Band edges are those of the unstrained bulk crystals in HSE06, plus any spin–orbit shift from r²SCAN in VASP, lined up by the atoms' potentials in each slab's middle, and followed to the interface along any field there.", "check_against_measurements": {"summary": "The barriers were compared with published measurements on 249 pairs, whatever face was measured and with a pair's two barriers related by its measured gap, and were 0.45 eV off for electrons and 0.53 for holes (root mean square), with the largest misses on wide gaps. Their differences between two substrates under one metal beat predicting none, though for electrons only narrowly without the gaps of over 5 eV, but those between two metals on one substrate didn't: they were 0.44 eV off against 0.38, though 70% of those measured at 0.2 eV or more had the right sign. The works were compared with those of 62 pairs, mostly from liquid drops on ceramics or glass and then raised by 28% (the median by which the solid metals' calculated surface energies exceed their liquids' measured surface tensions), and were 0.76 J/m² too high on average, most of all on nitrides, SiC and diamond, and their differences were worse than predicting none (1.04 against 0.54 J/m²). The dipole is unchecked. Where two metals' barriers were calculated to differ by 0.65 eV or more, the measured difference was typically a third of that, so a ranking of metals is the calculation's, and may not hold in real contacts. The 25 electron barriers that were calculated at 0.6 eV or less, with 1.5 eV or more for holes, were 0.5 eV too low on average. About a fifth of the library was added after this comparison: most of its magnets, ordered alloys and semimetals, every crystal of over 24 atoms, and those with Pr, Nd or a noble gas. Eleven electron barriers with those metals, seven of them Cr's, were then 0.77 eV off, or 0.43 without Cr on BN, which was 2.2 eV too low. Three more were stopped unfinished.", "properties": {"electron barrier": {"bar": "missed, with an error in a change of substrate of 0.63 eV, against a bar of 0.40 and 1.31 for predicting no change", "least_change_taken_as_resolved": "0.65 eV"}, "hole barrier": {"bar": "missed, with an error in a change of substrate of 0.80 eV, against a bar of 0.40 and 1.71 for predicting no change", "least_change_taken_as_resolved": "0.8 eV"}}, "failed": {"a barrier's change between two metals on one substrate": "an error of 0.44 eV, against a bar of 0.40 and 0.38 for predicting no change", "work of separation": "an error in a change of 1.04 J/m², against a bar of 0.45 and 0.54 for predicting no change"}}, "warnings": ["Under this face, CdZnTe₂'s ordered cell has planes with unlike shares of Cd and Zn, where a random alloy's are alike. So its bare levels and the values belong to this ordering and ending, and needn't be the alloy's.", "CdZnTe₂ is a small ordered cell, which stands for a crystal whose mixed atoms are usually disordered. Its gap and band edges may differ from a random one's by a few tenths of an eV.", "Nothing tests how far the two crystals would react in time, or whether this interface could be grown. Other faces, endings or oxygen contents can give very different values."], "caution": "Some of these results are doubtful; see the notes after them.", "substrate": {"formula": "CdZnTe2", "space_group": "P-4m2", "lattice_lengths_A": [4.431, 4.431, 6.381], "face": "(001)", "cells_in_the_ending": 2, "outer_planes_before_relaxing": "Zn, Te₂ at 1.5 Å", "on_the_relaxed_bare_face": "each element's outermost atom lies at a depth of 0.0 Å for Te, 0.0 Å for Zn and 1.8 Å for Cd", "hse06_gap_eV": 1.53, "r2scan_rvv10_gap_without_spin_orbit_coupling_eV": 1.36, "spin_orbit_coupling_included": true, "bare_ionisation_energy_eV": 5.19, "bare_electron_affinity_eV": 3.67}, "film": {"formula": "TaMoN", "space_group": "P4/nmm", "lattice_lengths_A": [3.072, 3.072, 7.81], "face": "(001)", "cells_in_the_ending": 1, "outer_planes_before_relaxing": "N, Ta at 0.3 Å, Mo at 2.2 Å", "on_the_relaxed_bare_face": "each element's outermost atom lies at a depth of 0.0 Å for N, 0.4 Å for Ta and 2.2 Å for Mo", "note": "The lattice lengths are the unstrained crystal's, and the bare levels the strained film's.", "bare_work_function_eV": 2.83}, "fit": "4 cells of TaMoN(001) on 2 of CdZnTe₂(001), with [010] along [110], in 39.3 Å² and 80 atoms; the film is strained by +2.0% and +2.0% in the plane and −1.0% along its normal", "values": {"electron_barrier_eV": -0.06, "hole_barrier_eV": 1.59, "work_of_separation_J_per_m2": 0.97, "shortest_distance_across_A": 2.02, "interface_dipole_eV": -0.77}, "standard_errors": {"electron_barrier_eV": 0.2, "hole_barrier_eV": 0.2, "interface_dipole_eV": 0.2}, "definitions": {"electron_barrier_eV": "The substrate's conduction edge less the Fermi level.", "hole_barrier_eV": "The Fermi level less the substrate's valence edge.", "work_of_separation_J_per_m2": "The energy to part the interface into two relaxed slabs, with the film still strained.", "shortest_distance_across_A": "The shortest distance between an atom of the substrate and one of the film.", "interface_dipole_eV": "How far joining raises the film's levels against the substrate's, from where a common vacuum level puts them.", "standard_errors": "Rough allowances for tied endings, a field in a slab, charge in r²SCAN's bands or a semimetal's gap on the k-mesh. They aren't statistical, and leave out the method's own error."}, "search": ["the learned potential PET-MAD, with D3's dispersion, relaxed 32 placings, and has a work of separation of 1.00 J/m² for this one", "CdZnTe₂(001) is made neutral by a partly filled outer plane, and ends, before relaxing and in 2 cells of its face, in Zn, Te₂ at 1.5 Å", "TaMoN ends, before relaxing and in one cell of its face, in N, Ta at 0.3 Å, Mo at 2.2 Å", "CdZnTe₂'s indices are on its ordered cell's axes, and its (001) is the (100) face of its parent zincblende"], "other_endings": [], "bonding": "shortest distance across 2.02 Å (N–Zn, the film's atom first); contacts within 1.17 times their covalent radii and 0.7 Å of both atoms' shortest: N–Zn 2.5 per nm² at 2.02 Å, Ta–Te 5.1 per nm² at 3.05 Å", "structure": {"cell_A": [[4.431, 4.431, 0.0], [-4.431, 4.431, 0.0], [0.0, 0.0, 53.76]], "symbols": "Zn Te Te Cd Cd Te Te Zn Zn Te Te Cd Cd Te Te Zn Zn Te Te Cd Cd Te Te Zn Zn Te Te Cd Cd Te Te Zn N Ta Mo Mo Ta N N Ta Mo Mo Ta N N Ta Mo Mo Ta N N Ta Mo Mo Ta N N Ta Mo Mo Ta N N Ta Mo Mo Ta N N Ta Mo Mo Ta N N Ta Mo Mo Ta N", "substrate_atoms": 32, "positions_from_the_learned_potential_A": [[2.22, 2.22, 7.43], [2.22, 4.67, 7.44], [-2.21, 4.21, 7.43], [-4.42, 4.43, 9.21], [0.01, 4.43, 9.22], [-0.01, 6.64, 10.96], [0.01, 2.21, 10.96], [2.22, 2.22, 12.41], [2.22, 6.65, 12.41], [2.22, 4.43, 13.87], [-2.22, 4.43, 13.87], [0.0, 0.0, 15.6], [0.0, 4.43, 15.6], [0.0, 6.65, 17.33], [0.0, 2.22, 17.33], [2.22, 2.22, 18.79], [2.22, 6.65, 18.79], [2.22, 4.43, 20.25], [-2.22, 4.43, 20.25], [0.0, 0.0, 21.98], [0.0, 4.43, 21.98], [0.0, 6.65, 23.71], [0.0, 2.22, 23.71], [2.22, 2.22, 25.17], [2.22, 6.65, 25.17], [2.22, 4.44, 26.65], [-2.21, 4.42, 26.65], [0.0, 8.85, 28.34], [0.0, 4.42, 28.35], [-0.22, 6.64, 30.07], [0.21, 2.21, 30.08], [2.21, 6.63, 30.78], [-2.22, 4.42, 46.33], [2.21, 6.64, 45.96], [-2.22, 4.42, 44.16], [2.21, 6.64, 42.7], [-2.22, 4.43, 40.88], [2.21, 6.64, 40.54], [-2.22, 4.43, 38.65], [2.21, 6.64, 38.31], [-2.22, 4.41, 36.49], [2.21, 6.64, 34.99], [-2.22, 4.46, 33.25], [2.21, 6.64, 32.83], [-0.01, 6.64, 46.33], [-0.01, 4.42, 45.96], [-0.01, 6.64, 44.16], [-0.01, 4.42, 42.7], [-0.0, 6.64, 40.88], [-0.0, 4.43, 40.54], [-0.0, 6.64, 38.65], [-0.0, 4.43, 38.31], [0.0, 6.64, 36.5], [-0.01, 4.42, 35.03], [-0.05, 6.64, 33.11], [-0.0, 4.42, 32.89], [-0.01, 2.21, 46.33], [-0.01, 8.85, 45.96], [-0.01, 2.21, 44.16], [4.42, 4.42, 42.7], [-0.0, 2.21, 40.88], [4.43, 4.43, 40.54], [-0.0, 2.21, 38.65], [4.43, 4.43, 38.31], [-0.02, 2.21, 36.5], [-0.01, 8.85, 35.03], [0.05, 2.22, 33.11], [-0.0, 8.85, 32.89], [2.21, 4.42, 46.33], [-2.22, 6.64, 45.96], [2.21, 4.42, 44.16], [2.21, 2.21, 42.7], [2.21, 4.43, 40.88], [2.21, 2.21, 40.54], [2.21, 4.43, 38.65], [2.21, 2.21, 38.31], [2.21, 4.43, 36.49], [-2.22, 6.64, 35.06], [2.22, 4.39, 33.25], [-2.22, 6.64, 32.91]], "relaxed_positions_A": [[2.22, 2.22, 7.43], [2.22, 4.67, 7.44], [-2.21, 4.21, 7.43], [-4.42, 4.43, 9.21], [0.01, 4.43, 9.22], [-0.01, 6.64, 10.96], [0.01, 2.21, 10.96], [2.22, 2.22, 12.41], [2.22, 6.65, 12.41], [2.22, 4.43, 13.87], [-2.22, 4.43, 13.87], [0.0, 0.0, 15.6], [0.0, 4.43, 15.6], [0.0, 6.65, 17.33], [0.0, 2.22, 17.33], [2.22, 2.22, 18.79], [2.22, 6.65, 18.79], [2.22, 4.43, 20.25], [-2.22, 4.43, 20.25], [0.0, 0.0, 21.98], [0.0, 4.43, 21.98], [0.0, 6.65, 23.71], [0.0, 2.22, 23.71], [2.22, 2.22, 25.17], [2.22, 6.65, 25.17], [2.21, 4.44, 26.63], [-2.22, 4.42, 26.63], [-0.0, 8.86, 28.36], [-0.0, 4.43, 28.36], [-0.22, 6.64, 30.08], [0.21, 2.21, 30.08], [2.21, 6.64, 30.78], [-2.22, 4.42, 46.31], [2.21, 6.64, 45.95], [-2.22, 4.42, 44.15], [2.2, 6.63, 42.68], [-2.22, 4.42, 40.86], [2.21, 6.64, 40.52], [-2.22, 4.42, 38.63], [2.21, 6.64, 38.29], [-2.22, 4.42, 36.46], [2.21, 6.64, 34.97], [-2.22, 4.47, 33.22], [2.21, 6.64, 32.8], [-0.01, 6.63, 46.31], [-0.01, 4.42, 45.95], [-0.01, 6.63, 44.15], [-0.01, 4.42, 42.68], [-0.0, 6.64, 40.86], [-0.0, 4.42, 40.52], [-0.01, 6.64, 38.63], [-0.0, 4.42, 38.29], [0.0, 6.64, 36.47], [-0.0, 4.42, 35.01], [-0.05, 6.64, 33.12], [-0.0, 4.42, 32.86], [-0.01, 2.2, 46.31], [-0.01, 8.85, 45.95], [-0.01, 2.2, 44.15], [4.42, 4.42, 42.68], [-0.0, 2.21, 40.86], [4.43, 4.42, 40.52], [-0.01, 2.21, 38.63], [4.43, 4.42, 38.29], [-0.01, 2.21, 36.47], [-0.0, 8.86, 35.01], [0.05, 2.21, 33.12], [-0.0, 8.86, 32.86], [2.21, 4.42, 46.31], [-2.22, 6.64, 45.95], [2.21, 4.42, 44.15], [2.2, 2.2, 42.68], [2.21, 4.42, 40.86], [2.21, 2.21, 40.52], [2.21, 4.42, 38.63], [2.21, 2.21, 38.29], [2.21, 4.43, 36.46], [-2.22, 6.64, 35.03], [2.21, 4.38, 33.22], [-2.22, 6.64, 32.89]], "largest_force_eV_per_A": 0.016}, "notes_on_the_results": {"known_limit": "Against measurements of liquid metals on crystals with a gap, this method's works of separation did worse than predicting no change. They are those of ideal, clean faces, and can be many times the measured ones, above all on diamond, SiC and nitrides. ", "warnings": ["CdZnTe₂'s bare levels, and so the dipole, are those of its partly filled plane, and may be far from a real surface's. So may the line-up, where the crystals hardly bond.", "The Fermi level has reached r²SCAN's own conduction band, whose carriers hold it back, so the barriers are less sure. The edges are read just behind the relaxed atoms.", "A negative barrier's size isn't reliable, since the edges were corrected after the charge had settled, and the k-mesh misses the band's extremum. It means that there is little or no barrier, and that the other is about the gap.", "Alone, the slab of CdZnTe₂ has rearranged, moving an atom of Zn by 1.4 Å. Its bare levels are that slab's, and the work is measured against it."]}, "run_times": ["structure search with the learned potential PET-MAD and D3 (80 atoms): 144 s on 16 vCPUs (AMD EPYC).", "r²SCAN+rVV10 potentials and edges of a bulk crystal in our DFT code (4 atoms): 5 s on 16 vCPUs (AMD EPYC).", "HSE06 band edges of a bulk crystal in our DFT code (4 atoms): 8 s on 16 vCPUs (AMD EPYC).", "r²SCAN+rVV10 relaxation of a slab in our DFT code, 3 runs (32 to 80 atoms): 31 to 672 s each on 16 vCPUs (AMD EPYC, Intel Xeon).", "r²SCAN+rVV10 single point of a slab in our DFT code, 3 runs (32 to 80 atoms): 46 to 358 s each on 16 vCPUs (AMD EPYC, Intel Xeon)."]}